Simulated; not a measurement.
{"formula": "Fr2AgInBr6", "space_group": "Fm-3m", "property": "band gap", "method": {"name": "HSE06, without phonons or spin–orbit coupling, but for the values that name the coupling", "program": "dft", "known_error": "In our tests on 80 compounds of Cu or Ag, HSE06 missed the measured gap by 0.35 eV on average, and was usually too narrow."}, "notes": ["The change that spin–orbit coupling makes to the gap is from HSE06 made self-consistent with it.", "The remaining notes are on the crystal's structure and ground state.", "Nearly all the compounds of Fr from which the hull is built are copies of like elements' compounds, so a missing competing phase is likelier than usual."], "structure": {"cell": {"a": 11.006}, "sites": [["Fr", "8c", 0.25, 0.25, 0.25], ["Ag", "4a", 0, 0, 0], ["In", "4b", 0.5, 0.5, 0.5], ["Br", "24e", 0.2554, 0, 0]], "relaxed_in": "r²SCAN+rVV10", "starting_structure": "a guess, made by putting other elements into another crystal's structure, with its cell estimated from like compounds, by learned potentials and a fit to DFT's volumes"}, "values": {"band_gap_eV": 1.3, "gap_type": "direct", "valence_top_at": "Γ", "conduction_bottom_at": "Γ", "least_direct_gap_eV": 1.3, "band_gap_with_spin_orbit_eV": 1.27, "least_direct_gap_with_spin_orbit_eV": 1.27}, "ground_state": {"method": "r²SCAN+rVV10", "program": "dft", "energy_above_hull_meV_per_atom": 0, "band_gap_eV": 0.71, "band_gap_with_spin_orbit_eV": 0.68, "magnetic_order": "none"}, "run_times": {"this_property": ["HSE06 single point, 2 runs (10 atoms): 9 s (4×4×4 k-mesh) and 9 s (16 k-points) on 16 vCPUs.", "HSE06+SOC single point (10 atoms, 16 k-points): 2.0 min on 32 vCPUs (Intel Xeon).", "Together these used 70 vCPU-minutes."]}}